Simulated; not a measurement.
{"series": "The size of Ti on a site of Ga in crystals with a gap, at the charge +1", "what_changes": "the host", "about": "These values are gathered from the members' own records, and the series may have further members that aren't given here. A pair of members is compared in the methods that have both. The methods disagree on it if two put it in opposite orders, each by more than any stated margin, and it's otherwise too close to tell if one is within that margin. Signs are counted likewise. A percentage is null where the mean size is within the margin. Agreement between methods doesn't show that they're right.", "quantities": [{"quantity": "the relaxation volume with the Fermi level tied to the conduction band's edge, in Å³", "methods_and_checks": ["Plane-wave PAW DFT, from supercells' stresses, with each method on its own lattice. Against measurements, and as a share of their mean size, HSE06 missed the volumes of 12 dopants in Si, Ge, GaAs and diamond by 20% on average, the pressure shifts of 16 levels in Si, Ge, GaAs and InP by 19%, and the traceless dipoles of 6 defects in Si and diamond by 26%, with every clear sign right. Most of those levels' shifts are largely the band's own. No other host was checked, and so no oxide or nitride."], "members": [{"member": "In0.5Ga0.5As ordered in (001) planes", "HSE06": 20.9, "DD-r²SCAN": 20.9, "r²SCAN": 20.5}, {"member": "crystalline InGaZnO4 with Ga and Zn ordered", "HSE06": 7.9, "DD-r²SCAN": 7.8, "r²SCAN": 7.6}, {"member": "wurtzite GaN", "HSE06": 7.9, "DD-r²SCAN": 7.9, "r²SCAN": 7.9, "HSEsol": 7.6}, {"member": "zinc-blende GaAs", "HSE06": 24.1, "DD-r²SCAN": 24.1, "r²SCAN": 23.8}, {"member": "zinc-blende GaP", "HSE06": 2.2, "DD-r²SCAN": 3.0, "r²SCAN": 3.0}, {"member": "β-Ga2O3", "HSE06": 8.4, "DD-r²SCAN": 8.5, "r²SCAN": 8.4}], "agreement": {"margin": 0.7, "all methods": {"on_each_member's_sign": {"agree": 6, "disagree": 0}, "on_each_pair's_order": {"agree": 12, "disagree": 0, "too_close_to_tell": 3}}, "DD-r²SCAN against HSE06": {"on_each_member's_sign": {"agree": 6, "disagree": 0}, "on_each_pair's_order": {"agree": 12, "disagree": 0, "too_close_to_tell": 3}, "mean_difference": 0.133, "mean_absolute_difference_as_percent_of_the_mean_size": 1.4, "mean_absolute_difference_in_changes_between_members_as_percent_of_their_mean_size": 3.2}, "r²SCAN against HSE06": {"on_each_member's_sign": {"agree": 6, "disagree": 0}, "on_each_pair's_order": {"agree": 12, "disagree": 0, "too_close_to_tell": 3}, "mean_difference": -0.0333, "mean_absolute_difference_as_percent_of_the_mean_size": 2.5, "mean_absolute_difference_in_changes_between_members_as_percent_of_their_mean_size": 4.8}}}]}